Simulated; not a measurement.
{"material": "P-42₁m BaTe₃(100) on R-3m Sr₃P₂O₈(0001)", "family": "junctions of semiconductors and insulators", "design": {"substrate": "Sr3P2O8", "film": "BaTe3", "fit": 1}, "method": "One abrupt interface between two stoichiometric slabs in vacuum, at 0 K, with the film strained to the substrate. Indices are on the axes of each space group's standard setting. Each crystal was relaxed beforehand in r²SCAN+rVV10 in VASP. The learned potential PET-MAD ranked its faces and endings, and with D3 chose the arrangement, and but for magnetic metals and some other magnets set the film's thinning and inner displacements and each slab's far face, which DFT holds as they are. r²SCAN+rVV10 in our DFT code (PAW, 480 eV, dipole correction) relaxed up to 6 Å on each side of the interface, and the same atoms of each slab alone, for up to three pairs of endings. The values are those of the pair with the highest work of separation less the cost of its two cuts, which is the potential's less what the bare slabs gain in DFT. Band edges are those of the unstrained bulk crystals in HSE06, plus any spin–orbit shift from r²SCAN in VASP, lined up by the atoms' potentials in each slab's middle, and followed to the interface along any field there.", "check_against_measurements": {"summary": "The valence offsets were compared with published measurements on 103 pairs, whatever face was measured, and the conduction offsets on 40, many of them derived from measured gaps. They were 0.91 and 0.93 eV off (root mean square). Half of the valence offsets were within 0.38 eV, but 19 missed by over 1 eV, and the worst by 3.9 eV. Sorted afterwards, those with a face that is said to be made neutral by a partly filled plane, or with a warning of a field, did no better than predicting no change, and those with a gap of over 6 eV were about 1.2 eV off. The work and the dipole are unchecked. About a fifth of the library was added after this comparison: most of its magnets, ordered alloys and semimetals, every crystal of over 24 atoms, and those with Pr, Nd or a noble gas.", "properties": {"valence offset": {"bar": "missed, with a mean error in a change of 0.92 eV, against a bar of 0.35 and 1.76 for predicting no change", "least_change_taken_as_resolved": "0.95 eV"}, "conduction offset": {"bar": "missed, with a mean error in a change of 0.70 eV, against a bar of 0.35 and 1.42 for predicting no change", "least_change_taken_as_resolved": "0.95 eV"}}}, "known_limit": "Our DFT code often warns that a k-mesh, which is shifted off Γ, lacks the crystal's symmetry. For 107 bulk crystals with that warning, the HSE06 gaps were within 0.1 eV of VASP's. Its effect on the slabs is untested.", "warnings": ["Nothing tests whether the two crystals would react, or whether this interface could be grown. Other faces, endings or oxygen contents can give very different values."], "substrate": {"formula": "Sr3P2O8", "space_group": "R-3m", "lattice_lengths_A": [5.363, 5.363, 19.742], "face": "(0001)", "cells_in_the_ending": 1, "outer_planes_before_relaxing": "Sr, O₃ at 0.5 Å, P at 1.1 Å, SrO₂ at 2.5 Å", "hse06_gap_eV": 7.53, "r2scan_rvv10_gap_without_spin_orbit_coupling_eV": 6.48, "spin_orbit_coupling_included": true, "bare_ionisation_energy_eV": 5.42, "bare_electron_affinity_eV": -2.12}, "film": {"formula": "BaTe3", "space_group": "P-42_1m", "lattice_lengths_A": [7.971, 7.971, 4.426], "face": "(100)", "cells_in_the_ending": 1, "outer_planes_before_relaxing": "Te, BaTe at 1.6 Å", "note": "The lattice lengths are the unstrained crystal's, and the bare levels the strained film's.", "hse06_gap_eV": 1.38, "r2scan_rvv10_gap_without_spin_orbit_coupling_eV": 1.07, "spin_orbit_coupling_included": true, "bare_ionisation_energy_eV": 5.77, "bare_electron_affinity_eV": 4.39}, "fit": "2 cells of BaTe₃(100) on 3 of Sr₃P₂O₈(0001), with [011] along [10-10], in 74.7 Å² and 165 atoms; the film is strained by +4.9% and +0.9% in the plane and −2.2% along its normal", "values": {"valence_offset_eV": 0.27, "conduction_offset_eV": -5.88, "work_of_separation_J_per_m2": 0.21, "shortest_distance_across_A": 3.14, "interface_dipole_eV": 0.63, "alignment": "straddling (type I), with the lower conduction edge in BaTe₃ and the higher valence edge in BaTe₃"}, "standard_errors": {}, "definitions": {"valence_offset_eV": "The film's valence edge less the substrate's.", "conduction_offset_eV": "The film's conduction edge less the substrate's.", "work_of_separation_J_per_m2": "The energy to part the interface into two relaxed slabs, with the film still strained.", "shortest_distance_across_A": "The shortest distance between an atom of the substrate and one of the film.", "interface_dipole_eV": "How far joining raises the film's levels against the substrate's, from where a common vacuum level puts them."}, "search": ["the learned potential PET-MAD, with D3's dispersion, relaxed 32 placings, and has a work of separation of 0.26 J/m² for this one", "Sr₃P₂O₈ ends, before relaxing and in one cell of its face, in Sr, O₃ at 0.5 Å, P at 1.1 Å, SrO₂ at 2.5 Å", "BaTe₃ ends, before relaxing and in one cell of its face, in Te, BaTe at 1.6 Å"], "other_endings": [], "bonding": "shortest distance across 3.14 Å (Te–O, the film's atom first); contacts within 1.17 times their covalent radii and 0.7 Å of both atoms' shortest: Te–Sr 4.0 per nm² at 3.43–3.87 Å", "structure": {"cell_A": [[0.0, 9.289, 0.0], [-8.045, -4.645, 0.0], [0.0, 0.0, 57.6]], "symbols": "Sr O O O P O Sr O P O O O Sr Sr O O O P O Sr O P O O O Sr Sr O O O P O Sr O P O O O Sr Sr O O O P O Sr O P O O O Sr Sr O O O P O Sr O P O O O Sr Sr O O O P O Sr O P O O O Sr Sr O O O P O Sr O P O O O Sr Sr O O O P O Sr O P O O O Sr Sr O O O P O Sr O P O O O Sr Te Ba Te Te Te Ba Te Te Te Ba Te Te Te Ba Te Te Te Ba Te Te Te Ba Te Te Te Ba Te Te Te Ba Te Te Te Ba Te Te Te Ba Te Te Te Ba Te Te Te Ba Te Te", "substrate_atoms": 117, "positions_from_the_learned_potential_A": [[-5.36, -0.0, 7.05], [-1.43, 2.27, 7.42], [-3.93, 2.28, 7.42], [-2.69, 0.1, 7.41], [-2.68, 1.55, 7.96], [-5.36, -0.01, 9.36], [-5.36, 3.1, 9.36], [-2.68, 1.54, 9.5], [-5.36, -0.0, 10.89], [-3.95, 3.92, 11.4], [-6.78, 3.91, 11.4], [-5.36, 1.46, 11.4], [-2.68, 1.55, 11.92], [-5.36, 3.1, 13.48], [-4.11, 0.73, 14.02], [-1.26, 0.73, 14.02], [-2.68, 3.19, 14.02], [-2.68, 4.64, 14.54], [-5.36, 3.1, 15.91], [-2.68, 1.55, 15.99], [-2.68, 4.64, 16.07], [-5.36, 3.1, 17.44], [-6.62, 2.37, 17.97], [-4.11, 2.37, 17.97], [-5.36, 4.55, 17.97], [-8.04, 4.64, 18.5], [-2.68, 1.55, 20.06], [-4.1, 3.82, 20.57], [-6.62, 3.83, 20.57], [-5.36, 1.64, 20.58], [-5.37, 3.1, 21.09], [-2.73, 1.52, 22.5], [-5.24, -0.02, 22.62], [-5.37, 3.12, 22.62], [-2.68, 1.53, 24.05], [-3.96, 0.89, 24.62], [-1.46, 0.74, 24.56], [-2.56, 2.98, 24.56], [-5.42, 3.11, 24.98], [-8.04, 4.64, 7.05], [-4.11, 6.91, 7.42], [-6.61, -2.36, 7.42], [-5.37, 4.75, 7.41], [-5.36, 6.19, 7.96], [-0.0, 9.28, 9.36], [-8.04, -1.54, 9.36], [-5.37, 6.18, 9.5], [-0.0, 9.29, 10.89], [-6.63, -0.73, 11.4], [-1.42, 3.91, 11.4], [-8.04, -3.19, 11.4], [-5.36, -3.1, 11.92], [-8.04, -1.55, 13.48], [-6.79, 5.37, 14.02], [-3.94, 5.37, 14.02], [-5.36, -1.45, 14.02], [-5.36, -0.0, 14.54], [-8.04, -1.55, 15.91], [-5.36, -3.1, 15.99], [-5.36, -0.0, 16.07], [-8.04, -1.55, 17.44], [-1.26, 2.37, 17.97], [-6.79, -2.27, 17.97], [-8.04, -0.1, 17.97], [-2.68, 4.64, 18.5], [-5.36, -3.1, 20.06], [-6.78, -0.82, 20.59], [-1.26, 3.82, 20.55], [-0.0, 1.64, 20.55], [-0.01, 3.09, 21.08], [-5.4, -3.05, 22.46], [-8.04, -4.62, 22.62], [-0.06, 3.07, 22.61], [-5.36, -3.08, 24.0], [-6.63, -3.77, 24.55], [-4.12, 5.44, 24.49], [-5.3, -1.65, 24.57], [-8.01, -1.5, 24.93], [-2.68, 4.64, 7.05], [-6.79, 2.27, 7.42], [-1.25, 6.93, 7.42], [-0.01, 4.75, 7.41], [-0.0, 6.19, 7.96], [-2.68, 4.64, 9.36], [-2.68, -1.54, 9.36], [-0.0, 6.18, 9.5], [-2.68, 4.64, 10.89], [-1.26, -0.73, 11.4], [-4.1, -0.73, 11.4], [-2.68, 6.1, 11.4], [-8.04, 1.55, 11.92], [-2.68, 7.74, 13.48], [-1.42, 5.37, 14.02], [-6.62, 0.73, 14.02], [-8.04, 3.19, 14.02], [-0.0, 9.29, 14.54], [-2.68, 7.74, 15.91], [-8.04, 1.55, 15.99], [-0.0, 9.29, 16.07], [-2.68, 7.74, 17.44], [-3.94, 7.02, 17.97], [-1.42, 7.02, 17.97], [-2.68, -0.1, 17.97], [-5.36, 0.0, 18.5], [-8.04, 1.55, 20.06], [-1.42, -0.82, 20.59], [-3.94, -0.82, 20.54], [-2.69, 6.28, 20.58], [-2.69, -1.55, 21.09], [-0.1, 6.23, 22.41], [-2.67, 4.61, 22.61], [-2.74, -1.53, 22.62], [-0.01, 6.2, 23.94], [-1.26, 5.49, 24.52], [-6.8, 0.78, 24.39], [-8.0, 2.98, 24.5], [-2.65, 7.68, 24.98], [-1.33, 0.01, 50.55], [-2.39, 6.5, 48.58], [-0.81, 2.31, 49.08], [-7.07, 0.77, 47.51], [-1.19, -0.24, 46.5], [-4.37, 0.64, 44.95], [-1.79, 6.77, 44.97], [-7.58, 1.56, 43.39], [-1.5, 0.4, 42.62], [-2.35, 6.48, 41.06], [-0.91, 2.67, 41.06], [-7.2, 0.91, 39.5], [-1.2, -0.25, 38.72], [-4.37, 0.64, 37.15], [-1.79, 6.77, 37.17], [-7.58, 1.56, 35.59], [-1.5, 0.4, 34.83], [-2.35, 6.48, 33.26], [-0.91, 2.67, 33.26], [-7.17, 1.0, 31.71], [-1.14, -0.47, 30.61], [-4.4, 0.73, 29.61], [-1.57, 6.52, 28.97], [-7.34, 0.99, 27.64], [-5.35, -2.31, 50.55], [-6.41, 4.18, 48.58], [-4.83, -0.02, 49.08], [-3.05, 3.09, 47.51], [-5.21, -2.57, 46.5], [-0.35, 2.97, 44.95], [-5.81, 4.45, 44.97], [-3.55, 3.88, 43.39], [-5.52, -1.92, 42.62], [-6.38, 4.16, 41.06], [-4.93, 0.35, 41.06], [-3.17, 3.24, 39.5], [-5.22, -2.57, 38.72], [-0.35, 2.97, 37.15], [-5.81, 4.45, 37.17], [-3.55, 3.88, 35.59], [-5.52, -1.92, 34.83], [-6.38, 4.16, 33.26], [-4.93, 0.35, 33.26], [-3.2, 3.27, 31.72], [-5.13, -2.68, 30.73], [-0.4, 3.03, 29.74], [-5.48, 4.28, 29.2], [-3.3, 3.54, 27.64]], "relaxed_positions_A": [[-5.36, -0.0, 7.05], [-1.43, 2.27, 7.42], [-3.93, 2.28, 7.42], [-2.69, 0.1, 7.41], [-2.68, 1.55, 7.96], [-5.36, -0.01, 9.36], [-5.36, 3.1, 9.36], [-2.68, 1.54, 9.5], [-5.36, -0.0, 10.89], [-3.95, 3.92, 11.4], [-6.78, 3.91, 11.4], [-5.36, 1.46, 11.4], [-2.68, 1.55, 11.92], [-5.36, 3.1, 13.48], [-4.11, 0.73, 14.02], [-1.26, 0.73, 14.02], [-2.68, 3.19, 14.02], [-2.68, 4.64, 14.54], [-5.36, 3.1, 15.91], [-2.68, 1.55, 15.99], [-2.68, 4.64, 16.07], [-5.36, 3.1, 17.44], [-6.62, 2.37, 17.97], [-4.11, 2.37, 17.97], [-5.36, 4.55, 17.97], [-8.04, 4.64, 18.5], [-2.68, 1.55, 20.06], [-4.1, 3.83, 20.58], [-6.63, 3.83, 20.58], [-5.36, 1.64, 20.6], [-5.37, 3.1, 21.1], [-2.74, 1.56, 22.56], [-5.26, -0.01, 22.62], [-5.36, 3.12, 22.63], [-2.68, 1.54, 24.1], [-3.95, 0.87, 24.67], [-1.44, 0.76, 24.6], [-2.59, 2.99, 24.64], [-5.44, 3.12, 24.96], [-8.04, 4.64, 7.05], [-4.11, 6.91, 7.42], [-6.61, -2.36, 7.42], [-5.37, 4.75, 7.41], [-5.36, 6.19, 7.96], [-0.0, 9.28, 9.36], [-8.04, -1.54, 9.36], [-5.37, 6.18, 9.5], [-0.0, 9.29, 10.89], [-6.63, -0.73, 11.4], [-1.42, 3.91, 11.4], [-8.04, -3.19, 11.4], [-5.36, -3.1, 11.92], [-8.04, -1.55, 13.48], [-6.79, 5.37, 14.02], [-3.94, 5.37, 14.02], [-5.36, -1.45, 14.02], [-5.36, 0.0, 14.54], [-8.04, -1.55, 15.91], [-5.36, -3.1, 15.99], [-5.36, 0.0, 16.07], [-8.04, -1.55, 17.44], [-1.26, 2.37, 17.97], [-6.79, -2.27, 17.97], [-8.04, -0.1, 17.97], [-2.68, 4.64, 18.5], [-5.36, -3.1, 20.06], [-6.78, -0.82, 20.61], [-1.27, 3.82, 20.56], [-0.0, 1.64, 20.57], [-0.01, 3.1, 21.09], [-5.43, -3.03, 22.49], [-8.04, -4.61, 22.62], [-0.07, 3.08, 22.62], [-5.36, -3.08, 24.03], [-6.62, -3.79, 24.59], [-4.11, 5.45, 24.5], [-5.32, -1.65, 24.61], [-8.01, -1.52, 24.92], [-2.68, 4.64, 7.05], [-6.79, 2.27, 7.42], [-1.25, 6.93, 7.42], [-0.01, 4.75, 7.41], [-0.0, 6.19, 7.96], [-2.68, 4.64, 9.36], [-2.68, -1.54, 9.36], [-0.0, 6.18, 9.5], [-2.68, 4.64, 10.89], [-1.26, -0.73, 11.4], [-4.1, -0.73, 11.4], [-2.68, 6.1, 11.4], [-8.04, 1.55, 11.92], [-2.68, 7.74, 13.48], [-1.42, 5.37, 14.02], [-6.62, 0.73, 14.02], [-8.04, 3.19, 14.02], [0.0, 9.29, 14.54], [-2.68, 7.74, 15.91], [-8.04, 1.55, 15.99], [0.0, 9.29, 16.07], [-2.68, 7.74, 17.44], [-3.94, 7.02, 17.97], [-1.42, 7.02, 17.97], [-2.68, -0.1, 17.97], [-5.36, 0.0, 18.5], [-8.04, 1.55, 20.06], [-1.42, -0.82, 20.6], [-3.94, -0.82, 20.56], [-2.69, 6.28, 20.61], [-2.69, -1.54, 21.1], [-0.05, 6.21, 22.44], [-2.67, 4.57, 22.61], [-2.73, -1.5, 22.64], [-0.01, 6.19, 23.97], [-1.25, 5.48, 24.53], [-6.79, 0.79, 24.46], [-8.02, 2.98, 24.52], [-2.64, 7.67, 24.96], [-1.3, -0.02, 50.5], [-2.36, 6.48, 48.53], [-0.78, 2.28, 49.03], [-7.05, 0.74, 47.46], [-1.16, -0.27, 46.45], [-4.35, 0.62, 44.9], [-1.76, 6.75, 44.92], [-7.55, 1.54, 43.34], [-1.47, 0.38, 42.57], [-2.33, 6.45, 41.01], [-0.88, 2.64, 41.01], [-7.17, 0.89, 39.45], [-1.17, -0.27, 38.67], [-4.35, 0.62, 37.1], [-1.76, 6.75, 37.12], [-7.55, 1.54, 35.54], [-1.47, 0.38, 34.78], [-2.33, 6.45, 33.21], [-0.88, 2.64, 33.21], [-7.14, 0.95, 31.67], [-1.13, -0.49, 30.64], [-4.38, 0.73, 29.54], [-1.61, 6.5, 29.04], [-7.38, 1.08, 27.62], [-5.32, -2.34, 50.5], [-6.39, 4.16, 48.53], [-4.81, -0.04, 49.03], [-3.02, 3.07, 47.46], [-5.19, -2.59, 46.45], [-0.32, 2.94, 44.9], [-5.79, 4.43, 44.92], [-3.53, 3.86, 43.34], [-5.49, -1.94, 42.57], [-6.35, 4.13, 41.01], [-4.9, 0.32, 41.01], [-3.15, 3.21, 39.45], [-5.19, -2.6, 38.67], [-0.32, 2.94, 37.1], [-5.79, 4.43, 37.12], [-3.53, 3.86, 35.54], [-5.49, -1.94, 34.78], [-6.35, 4.13, 33.21], [-4.9, 0.32, 33.21], [-3.16, 3.25, 31.68], [-5.12, -2.72, 30.72], [-0.35, 2.99, 29.65], [-5.54, 4.25, 29.19], [-3.33, 3.63, 27.62]], "largest_force_eV_per_A": 0.075}, "run_times": ["structure search with the learned potential PET-MAD and D3 (165 atoms): 1,094 s on 16 vCPUs (AMD EPYC).", "r²SCAN+rVV10 potentials and edges of a bulk crystal in our DFT code, 2 runs (8 to 13 atoms): 6 s each on 16 vCPUs (AMD EPYC).", "HSE06 band edges of a bulk crystal in our DFT code, 2 runs (8 to 13 atoms): 11 to 32 s each on 16 vCPUs (AMD EPYC, Intel Xeon).", "r²SCAN+rVV10 relaxation of a slab in our DFT code, 3 runs (48 to 165 atoms): 85 to 335 s each on 16 vCPUs (AMD EPYC, Intel Xeon).", "r²SCAN+rVV10 single point of a slab in our DFT code, 3 runs (48 to 165 atoms): 67 to 640 s each on 16 vCPUs (AMD EPYC, Intel Xeon)."]}